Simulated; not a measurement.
{"series": "Single impacts of O at 25 eV on bare faces of the class: metal, along the normal, aimed at a point 0.1 Å from the highest atom of the first element in the host's formula", "what_changes": "the material or face, and with it the cell", "about": "These values are gathered from the members' own records, and the series may have further members that aren't given here. A pair of members is compared in the methods that have both. The methods disagree on it if two put it in opposite orders, each by more than any stated margin, and it's otherwise too close to tell if one is within that margin. Signs are counted likewise. A percentage is null where the mean size is within the margin. Agreement between methods doesn't show that they're right.", "quantities": [{"quantity": "the share of its energy that the projectile takes away, in %", "methods_and_checks": ["Each value is from one trajectory of a neutral atom into a slab at rest, by Born–Oppenheimer dynamics in VASP in the functional that is named. It hasn't been checked against measurements. The periodic cells are small, which can change what leaves and the damage. Such cells were tested against much larger ones with Ar, on a learned potential. Where either cell lost an atom off its top, both lost as many in about 70%. The counts of broken bonds differed by 28% of their mean. Bonds are judged by distance."], "members": [{"member": "bare Cu(111)", "note": "In r²SCAN: The O is reflected, and keeps 9.02 eV (36.1% of its energy). Nothing else leaves within 172 fs. No bond is left broken or new. Its own record lists a doubt.", "r²SCAN": 36.1}, {"member": "bare Ru(0001)", "note": "In r²SCAN: The O is reflected, and keeps 13.96 eV (55.8% of its energy). Nothing else leaves within 128 fs. No bond is left broken or new. Its own record lists a doubt.", "r²SCAN": 55.8}, {"member": "bare W(110)", "note": "In r²SCAN: The O is reflected, and keeps 19.24 eV (77.0% of its energy). Nothing else leaves within 141 fs. No bond is left broken or new. Its own record lists a doubt.", "r²SCAN": 77.0}]}, {"quantity": "the projectile's greatest depth beneath the host's highest atom, in Å", "methods_and_checks": ["Each value is from one trajectory of a neutral atom into a slab at rest, by Born–Oppenheimer dynamics in VASP in the functional that is named. It hasn't been checked against measurements."], "members": [{"member": "bare Cu(111)", "note": "Its own record lists a doubt.", "r²SCAN": -1.01}, {"member": "bare Ru(0001)", "note": "Its own record lists a doubt.", "r²SCAN": -1.08}, {"member": "bare W(110)", "note": "Its own record lists a doubt.", "r²SCAN": -1.13}]}, {"quantity": "the greatest kinetic energy of any of the slab's atoms, in eV", "methods_and_checks": ["Each value is from one trajectory of a neutral atom into a slab at rest, by Born–Oppenheimer dynamics in VASP in the functional that is named. It hasn't been checked against measurements."], "members": [{"member": "bare Cu(111)", "note": "Its own record lists a doubt.", "r²SCAN": 16.33}, {"member": "bare Ru(0001)", "note": "Its own record lists a doubt.", "r²SCAN": 11.37}, {"member": "bare W(110)", "note": "Its own record lists a doubt.", "r²SCAN": 6.55}]}, {"quantity": "the potential energy at the step with the greatest force on the projectile, in eV", "methods_and_checks": ["Single points in VASP on structures from one r²SCAN trajectory for each member, counted from the slab at rest and the projectile far away. All the methods share those structures, and what an impact leaves is partly chance, so their agreement doesn't make a jump between members a trend. No such energy has been checked against a measurement."], "members": [{"member": "bare Cu(111)", "note": "Its own record lists a doubt.", "r²SCAN": 19.91, "r²SCAN+rVV10": 19.8, "PBEsol": 18.81, "RPBE": 20.43}, {"member": "bare Ru(0001)", "note": "Its own record lists a doubt.", "r²SCAN": 21.88, "r²SCAN+rVV10": 21.77, "PBEsol": 21.2, "RPBE": 22.73}, {"member": "bare W(110)", "note": "Its own record lists a doubt.", "r²SCAN": 23.57, "r²SCAN+rVV10": 23.48, "PBEsol": 22.89, "RPBE": 24.51}], "agreement": {"margin": 0.2, "all methods": {"on_each_member's_sign": {"agree": 3, "disagree": 0}, "on_each_pair's_order": {"agree": 3, "disagree": 0}}, "r²SCAN+rVV10 against r²SCAN": {"on_each_member's_sign": {"agree": 3, "disagree": 0}, "on_each_pair's_order": {"agree": 3, "disagree": 0}, "mean_difference": -0.103, "mean_absolute_difference_as_percent_of_the_mean_size": 0.5, "mean_absolute_difference_in_changes_between_members_as_percent_of_their_mean_size": 0.5}, "PBEsol against r²SCAN": {"on_each_member's_sign": {"agree": 3, "disagree": 0}, "on_each_pair's_order": {"agree": 3, "disagree": 0}, "mean_difference": -0.82, "mean_absolute_difference_as_percent_of_the_mean_size": 3.8, "mean_absolute_difference_in_changes_between_members_as_percent_of_their_mean_size": 11.5}, "RPBE against r²SCAN": {"on_each_member's_sign": {"agree": 3, "disagree": 0}, "on_each_pair's_order": {"agree": 3, "disagree": 0}, "mean_difference": 0.77, "mean_absolute_difference_as_percent_of_the_mean_size": 3.5, "mean_absolute_difference_in_changes_between_members_as_percent_of_their_mean_size": 11.5}}}]}